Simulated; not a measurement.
{"material": "Au3In", "structure_type": "space group Pmmn", "space_group": "Pmmn (59)", "method": "Plane-wave PAW DFT, on a perfect, fully ordered crystal. r²SCAN, PBEsol and RPBE each relaxed it at 0 K within its space group, and searched its primitive cell for a lower electronic or magnetic state. Each keeps its own lattice. The main method is r²SCAN, whose lattice and moments any further method takes, with no such search. Spin–orbit coupling is left out unless it's named. The values are thermal means at 295 K over the interpolated bands' Fermi surface, of both spins. ρλ is the resistivity times the mean free path if every state has the same path, and at equal specularity and reflection a lower one usually means that walls and grain boundaries cost less. Its mean is that of the mean conductivity. The ballistic conductance is per area of the named plane. Sheets are counted in the double-zone scheme where the space group sticks bands together. These values have no lab check of their own.", "conventional_cell_by_method": {"r²SCAN": {"a_A": 4.7311, "b_A": 5.9884, "c_A": 5.192}, "PBEsol": {"a_A": 4.7198, "b_A": 5.8796, "c_A": 5.1584}, "RPBE": {"a_A": 4.8147, "b_A": 6.1138, "c_A": 5.3165}}, "primitive_cell_in_r²SCAN": {"vectors_A": [[4.7311, 0.0, 0.0], [0.0, 5.9884, 0.0], [0.0, 0.0, 5.192]], "fractional_sites": [["Au", 0.0, 0.0, 0.1612], ["Au", 0.5, 0.5, 0.8388], ["Au", 0.0, 0.7516, 0.6652], ["Au", 0.0, 0.2484, 0.6652], ["Au", 0.5, 0.2516, 0.3348], ["Au", 0.5, 0.7484, 0.3348], ["In", 0.0, 0.5, 0.1702], ["In", 0.5, 0.0, 0.8298]]}, "by_method": {"r²SCAN": {"rho_lambda_1e-16_ohm_m2": {"along a": 8.38, "along b": 9.36, "along c": 10.8, "mean": 9.4}, "ballistic_conductance_1e15_S_m2": {"(001)": 0.723, "(100)": 0.833, "(010)": 0.809, "(110)": 0.843, "(101)": 0.807, "(011)": 0.772, "(111)": 0.803, "mean over all planes": 0.797}, "area_of_both_spins_per_A2": 32.5, "mean_speed_1e5_m_s": 13.4, "states_per_eV_and_atom": 0.288}, "PBEsol": {"rho_lambda_1e-16_ohm_m2": {"along a": 8.25, "along b": 9.31, "along c": 10.9, "mean": 9.36}, "ballistic_conductance_1e15_S_m2": {"(001)": 0.717, "(100)": 0.846, "(010)": 0.811, "(110)": 0.85, "(101)": 0.809, "(011)": 0.774, "(111)": 0.809, "mean over all planes": 0.801}, "area_of_both_spins_per_A2": 32.7, "mean_speed_1e5_m_s": 12.3, "states_per_eV_and_atom": 0.309}, "RPBE": {"rho_lambda_1e-16_ohm_m2": {"along a": 8.36, "along b": 9.49, "along c": 11.7, "mean": 9.66}, "ballistic_conductance_1e15_S_m2": {"(001)": 0.686, "(100)": 0.823, "(010)": 0.79, "(110)": 0.835, "(101)": 0.783, "(011)": 0.741, "(111)": 0.784, "mean over all planes": 0.776}, "area_of_both_spins_per_A2": 31.7, "mean_speed_1e5_m_s": 12.5, "states_per_eV_and_atom": 0.319}, "r²SCAN with spin–orbit coupling": {"rho_lambda_1e-16_ohm_m2": {"along a": 8.72, "along b": 9.97, "along c": 11.1, "mean": 9.84}, "ballistic_conductance_1e15_S_m2": {"(001)": 0.692, "(100)": 0.796, "(010)": 0.762, "(110)": 0.803, "(101)": 0.777, "(011)": 0.733, "(111)": 0.772, "mean over all planes": 0.762}, "area_of_both_spins_per_A2": 31.1, "mean_speed_1e5_m_s": 12.4, "states_per_eV_and_atom": 0.297}, "LAK": {"rho_lambda_1e-16_ohm_m2": {"along a": 8.45, "along b": 9.27, "along c": 10.5, "mean": 9.33}, "ballistic_conductance_1e15_S_m2": {"(001)": 0.736, "(100)": 0.832, "(010)": 0.819, "(110)": 0.843, "(101)": 0.812, "(011)": 0.783, "(111)": 0.807, "mean over all planes": 0.803}, "area_of_both_spins_per_A2": 32.8, "mean_speed_1e5_m_s": 13.8, "states_per_eV_and_atom": 0.28}, "TASK": {"rho_lambda_1e-16_ohm_m2": {"along a": 8.39, "along b": 9.24, "along c": 10.6, "mean": 9.34}, "ballistic_conductance_1e15_S_m2": {"(001)": 0.73, "(100)": 0.836, "(010)": 0.819, "(110)": 0.845, "(101)": 0.811, "(011)": 0.781, "(111)": 0.807, "mean over all planes": 0.803}, "area_of_both_spins_per_A2": 32.7, "mean_speed_1e5_m_s": 14.4, "states_per_eV_and_atom": 0.269}, "HSE06": {"rho_lambda_1e-16_ohm_m2": {"along a": 8.5, "along b": 9.29, "along c": 10.7, "mean": 9.4}, "ballistic_conductance_1e15_S_m2": {"(001)": 0.729, "(100)": 0.822, "(010)": 0.812, "(110)": 0.842, "(101)": 0.805, "(011)": 0.775, "(111)": 0.804, "mean over all planes": 0.798}, "area_of_both_spins_per_A2": 32.5, "mean_speed_1e5_m_s": 14.9, "states_per_eV_and_atom": 0.259}}, "mean_rho_lambda": {"range_across_methods_as_percent_of_their_mean": 5.4, "over_copper's_in_the_same_functional": {"r²SCAN": 1.43, "PBEsol": 1.44, "RPBE": 1.4, "r²SCAN with spin–orbit coupling": 1.5, "LAK": 1.42, "TASK": 1.42, "HSE06": 1.43}}, "sheets_in_r²SCAN_at_0_K_with_at_least_1_percent_of_the_area": [{"copies": 1, "form": "open", "percent_of_the_area": 56.0, "mean_speed_1e5_m_s": 13.3}, {"copies": 1, "form": "open", "percent_of_the_area": 43.0, "mean_speed_1e5_m_s": 13.4}], "percent_of_the_projected_states_within_0.1_eV_of_the_Fermi_level_in_r²SCAN": {"Au s": 22, "Au p": 10, "Au d": 24, "In s": 12, "In p": 31}, "run_times": ["r²SCAN relaxation of the crystal, with a search for lower electronic states, in the DFT code (8 atoms): 128 s on 32 vCPUs (AMD EPYC).", "PBEsol relaxation of the crystal, with a search for lower electronic states, in the DFT code (8 atoms): 122 s on 32 vCPUs (AMD EPYC).", "RPBE relaxation of the crystal, with a search for lower electronic states, in the DFT code (8 atoms): 169 s on 32 vCPUs (Intel Xeon).", "r²SCAN Fermi surface, in the DFT code (8 atoms): 67 s on 16 vCPUs (Intel Xeon Platinum 8488C).", "PBEsol Fermi surface, in the DFT code (8 atoms): 23 s on 16 vCPUs (Intel Xeon 6975P-C).", "RPBE Fermi surface, in the DFT code (8 atoms): 22 s on 16 vCPUs (Intel Xeon 6975P-C).", "r²SCAN with spin–orbit coupling Fermi surface, in the DFT code (8 atoms): 118 s on 16 vCPUs (Intel Xeon).", "LAK Fermi surface, in the DFT code (8 atoms): 43 s on 16 vCPUs (Intel Xeon 6975P-C).", "TASK Fermi surface, in the DFT code (8 atoms): 62 s on 16 vCPUs (Intel Xeon).", "HSE06 Fermi surface, in the DFT code (8 atoms): 203 s on 16 vCPUs (Intel Xeon Platinum 8488C)."]}